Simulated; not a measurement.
{"series": "Adsorption of the compounds SiX4 on bare monoclinic HfO₂(001)", "what_changes": "the ligands", "about": "These values are gathered from the members' own records, and the series may have further members that aren't given here. A pair of members is compared in the methods that have both. The methods disagree on it if two put it in opposite orders, each by more than any stated margin, and it's otherwise too close to tell if one is within that margin. Signs are counted likewise. A percentage is null where the mean size is within the margin. Agreement between methods doesn't show that they're right.", "quantities": [{"quantity": "adsorption energy, in eV", "methods_and_checks": ["Plane-wave PAW DFT, with one adsorbate in a periodic slab's cell. A learned potential proposed the poses, r²SCAN+rVV10 relaxed the best, and the other functionals took its lowest structure, which they relaxed again on metals and left as it was elsewhere, so another form may be lower in them. Each value is for the lowest structure found in which the adsorbate stays whole, counted from the clean slab and the free adsorbate, and is negative for binding. A member that reacted in every start, or in effect in its lowest structure, is missing. Reactions weren't searched for and no barrier was calculated, so a member with no remark on a lower product may be only metastable too. Members can also differ in their cell, as each one's coverage shows, and unlike surfaces in their slab's thickness and in how fully they're ended."], "members": [{"member": "SiH4", "note": "0.9 per nm²; Si bonded to the surface's O at 1.68 Å, with 1 Hf–O bond of the slab opened; counted from a metastable form of the clean slab; the search also met a lower product of a reaction, at -1.99 eV in r²SCAN+rVV10; its class is unchecked against measurements", "r²SCAN+rVV10": -1.62, "rev-vdW-DF2": -1.21, "RPBE-D3": -0.99, "HSE06-D3": -1.75, "ωB97M-V": -1.51}, {"member": "SiF4", "note": "0.9 per nm²; Si bonded to the surface's O at 1.64 Å, with 1 Hf–O bond of the slab opened; counted from a metastable form of the clean slab; the search also met a lower product of a reaction, at -3.26 eV in r²SCAN+rVV10; its class is unchecked against measurements", "r²SCAN+rVV10": -2.62, "rev-vdW-DF2": -2.02, "RPBE-D3": -1.48, "HSE06-D3": -2.51, "ωB97M-V": -2.6}, {"member": "SiCl4", "note": "0.9 per nm²; Cl bonded to the surface's Hf at 2.54 Å; counted from a metastable form of the clean slab; its class is unchecked against measurements; its own record has a doubt. ", "r²SCAN+rVV10": -1.94, "rev-vdW-DF2": -1.48, "RPBE-D3": -0.99, "HSE06-D3": -2.21, "ωB97M-V": -2.09}, {"member": "SiMe4", "note": "0.9 per nm²; C bonded to the surface's Hf at 2.75 Å; counted from a metastable form of the clean slab; its class is unchecked against measurements", "r²SCAN+rVV10": -0.67, "rev-vdW-DF2": -0.48, "RPBE-D3": -0.5, "HSE06-D3": -0.77, "ωB97M-V": -0.71}, {"member": "Si(OEt)4", "note": "0.9 per nm²; O bonded to the surface's Hf at 2.15 Å, with 1 Si–O bond much stretched; counted from a metastable form of the clean slab; the search also met a lower product of a reaction, at -4.44 eV in r²SCAN+rVV10; its class is unchecked against measurements; its own record has a doubt", "r²SCAN+rVV10": -3.65, "rev-vdW-DF2": -3.02, "RPBE-D3": -2.66, "HSE06-D3": -3.73, "ωB97M-V": -3.86}], "agreement": {"margin": 0.05, "all methods": {"on_each_member's_sign": {"agree": 5, "disagree": 0}, "on_each_pair's_order": {"agree": 9, "disagree": 0, "too_close_to_tell": 1}}, "rev-vdW-DF2 against r²SCAN+rVV10": {"on_each_member's_sign": {"agree": 5, "disagree": 0}, "on_each_pair's_order": {"agree": 10, "disagree": 0}, "mean_difference": 0.458, "mean_absolute_difference_as_percent_of_the_mean_size": 21.8, "mean_absolute_difference_in_changes_between_members_as_percent_of_their_mean_size": 15.4}, "RPBE-D3 against r²SCAN+rVV10": {"on_each_member's_sign": {"agree": 5, "disagree": 0}, "on_each_pair's_order": {"agree": 9, "disagree": 0, "too_close_to_tell": 1}, "mean_difference": 0.776, "mean_absolute_difference_as_percent_of_the_mean_size": 37.0, "mean_absolute_difference_in_changes_between_members_as_percent_of_their_mean_size": 33.0}, "HSE06-D3 against r²SCAN+rVV10": {"on_each_member's_sign": {"agree": 5, "disagree": 0}, "on_each_pair's_order": {"agree": 10, "disagree": 0}, "mean_difference": -0.094, "mean_absolute_difference_as_percent_of_the_mean_size": 6.6, "mean_absolute_difference_in_changes_between_members_as_percent_of_their_mean_size": 11.6}, "ωB97M-V against r²SCAN+rVV10": {"on_each_member's_sign": {"agree": 5, "disagree": 0}, "on_each_pair's_order": {"agree": 10, "disagree": 0}, "mean_difference": -0.054, "mean_absolute_difference_as_percent_of_the_mean_size": 5.0, "mean_absolute_difference_in_changes_between_members_as_percent_of_their_mean_size": 11.6}}}]}